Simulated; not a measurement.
{"material": "P6₃/mmc Ta₂GaC(0001) on P4₂/mmc PtS(101)", "family": "metals on semiconductors and insulators", "design": {"substrate": "PtS", "film": "Ta2GaC", "fit": 1}, "method": "One abrupt interface between two stoichiometric slabs in vacuum, at 0 K, with the film strained to the substrate. Indices are on the axes of each space group's standard setting. Each crystal was relaxed beforehand in r²SCAN+rVV10 in VASP. The learned potential PET-MAD ranked its faces and endings, and with D3 chose the arrangement, and but for magnetic metals and some other magnets set the film's thinning and inner displacements and each slab's far face, which DFT holds as they are. r²SCAN+rVV10 in our DFT code (PAW, 480 eV, dipole correction) relaxed up to 6 Å on each side of the interface, and the same atoms of each slab alone, for up to three pairs of endings. The values are those of the pair with the highest work of separation less the cost of its two cuts, which is the potential's less what the bare slabs gain in DFT. Band edges are those of the unstrained bulk crystals in HSE06, plus any spin–orbit shift from r²SCAN in VASP, lined up by the atoms' potentials in each slab's middle, and followed to the interface along any field there.", "check_against_measurements": {"summary": "The barriers were compared with published measurements on 249 pairs, whatever face was measured and with a pair's two barriers related by its measured gap, and were 0.45 eV off for electrons and 0.53 for holes (root mean square), with the largest misses on wide gaps. Their differences between two substrates under one metal beat predicting none, though for electrons only narrowly without the gaps of over 5 eV, but those between two metals on one substrate didn't: they were 0.44 eV off against 0.38, though 70% of those measured at 0.2 eV or more had the right sign. The works were compared with those of 62 pairs, mostly from liquid drops on ceramics or glass and then raised by 28% (the median by which the solid metals' calculated surface energies exceed their liquids' measured surface tensions), and were 0.76 J/m² too high on average, most of all on nitrides, SiC and diamond, and their differences were worse than predicting none (1.04 against 0.54 J/m²). The dipole is unchecked. Where two metals' barriers were calculated to differ by 0.65 eV or more, the measured difference was typically a third of that, so a ranking of metals is the calculation's, and may not hold in real contacts. The 25 electron barriers that were calculated at 0.6 eV or less, with 1.5 eV or more for holes, were 0.5 eV too low on average. About a fifth of the library was added after this comparison: most of its magnets, ordered alloys and semimetals, every crystal of over 24 atoms, and those with Pr, Nd or a noble gas. Eleven electron barriers with those metals, seven of them Cr's, were then 0.77 eV off, or 0.43 without Cr on BN, which was 2.2 eV too low. Three more were stopped unfinished.", "properties": {"electron barrier": {"bar": "missed, with an error in a change of substrate of 0.63 eV, against a bar of 0.40 and 1.31 for predicting no change", "least_change_taken_as_resolved": "0.65 eV"}, "hole barrier": {"bar": "missed, with an error in a change of substrate of 0.80 eV, against a bar of 0.40 and 1.71 for predicting no change", "least_change_taken_as_resolved": "0.8 eV"}}, "failed": {"a barrier's change between two metals on one substrate": "an error of 0.44 eV, against a bar of 0.40 and 0.38 for predicting no change", "work of separation": "an error in a change of 1.04 J/m², against a bar of 0.45 and 0.54 for predicting no change"}}, "warnings": ["Nothing tests whether the two crystals would react, or whether this interface could be grown. Other faces, endings or oxygen contents can give very different values."], "caution": "Some of these results are doubtful; see the notes after them.", "substrate": {"formula": "PtS", "space_group": "P4_2/mmc", "lattice_lengths_A": [3.476, 3.476, 6.121], "face": "(101)", "cells_in_the_ending": 1, "outer_planes_before_relaxing": "S, Pt₂ at 0.8 Å, S at 1.5 Å", "hse06_gap_eV": 1.57, "r2scan_rvv10_gap_without_spin_orbit_coupling_eV": 0.8, "spin_orbit_coupling_included": true, "bare_ionisation_energy_eV": 6.04, "bare_electron_affinity_eV": 4.48}, "film": {"formula": "Ta2GaC", "space_group": "P6_3/mmc", "lattice_lengths_A": [3.097, 3.097, 13.534], "face": "(0001)", "cells_in_the_ending": 1, "outer_planes_before_relaxing": "Ta, C at 1.2 Å, Ta at 2.5 Å", "note": "The lattice lengths are the unstrained crystal's, and the bare levels the strained film's.", "bare_work_function_eV": 5.06}, "fit": "12 cells of Ta₂GaC(0001) on 4 of PtS(101), with [5-1-40] along [1-1-1], in 97.9 Å² and 224 atoms; the film is strained by +3.2% and −4.8% in the plane and +0.7% along its normal", "values": {"electron_barrier_eV": 0.87, "hole_barrier_eV": 0.7, "work_of_separation_J_per_m2": 3.55, "shortest_distance_across_A": 2.35, "interface_dipole_eV": -0.29}, "standard_errors": {}, "definitions": {"electron_barrier_eV": "The substrate's conduction edge less the Fermi level.", "hole_barrier_eV": "The Fermi level less the substrate's valence edge.", "work_of_separation_J_per_m2": "The energy to part the interface into two relaxed slabs, with the film still strained.", "shortest_distance_across_A": "The shortest distance between an atom of the substrate and one of the film.", "interface_dipole_eV": "How far joining raises the film's levels against the substrate's, from where a common vacuum level puts them."}, "search": ["the learned potential PET-MAD, with D3's dispersion, relaxed 32 placings of 2 pairs of endings, and has a work of separation of 4.03 J/m² for this one", "PtS ends, before relaxing and in one cell of its face, in S, Pt₂ at 0.8 Å, S at 1.5 Å", "Ta₂GaC ends, before relaxing and in one cell of its face, in Ta, C at 1.2 Å, Ta at 2.5 Å"], "other_endings": [], "bonding": "shortest distance across 2.35 Å (Ta–S, the film's atom first); contacts within 1.17 times their covalent radii and 0.7 Å of both atoms' shortest: Ta–S 8.2 per nm² at 2.35–2.68 Å, Ta–Pt 19.4 per nm² at 2.54–3.20 Å", "structure": {"cell_A": [[3.476, 7.04, 0.0], [-10.429, 7.04, 0.0], [0.0, 0.0, 50.4]], "symbols": "S Pt Pt S S Pt Pt S S Pt Pt S S Pt Pt S S Pt Pt S S Pt Pt S S Pt Pt S S Pt Pt S S Pt Pt S S Pt Pt S S Pt Pt S S Pt Pt S S Pt Pt S S Pt Pt S S Pt Pt S S Pt Pt S S Pt Pt S S Pt Pt S S Pt Pt S S Pt Pt S S Pt Pt S S Pt Pt S S Pt Pt S S Pt Pt S S Pt Pt S S Pt Pt S S Pt Pt S S Pt Pt S S Pt Pt S S Pt Pt S S Pt Pt S S Pt Pt S Ga Ta C Ta Ga Ta C Ta Ga Ta C Ta Ga Ta C Ta Ga Ta C Ta Ga Ta C Ta Ga Ta C Ta Ga Ta C Ta Ga Ta C Ta Ga Ta C Ta Ga Ta C Ta Ga Ta C Ta Ga Ta C Ta Ga Ta C Ta Ga Ta C Ta Ga Ta C Ta Ga Ta C Ta Ga Ta C Ta Ga Ta C Ta Ga Ta C Ta Ga Ta C Ta Ga Ta C Ta Ga Ta C Ta Ga Ta C Ta", "substrate_atoms": 128, "positions_from_the_learned_potential_A": [[-6.95, 10.49, 7.25], [-5.22, 9.18, 8.04], [-6.95, 12.59, 8.05], [-6.95, 7.8, 8.7], [-6.95, 12.16, 10.26], [-5.21, 10.82, 10.97], [-6.95, 7.31, 10.98], [-6.95, 9.49, 11.73], [-6.95, 13.87, 13.24], [-5.21, 12.53, 13.99], [-6.95, 9.01, 13.99], [-6.95, 11.2, 14.75], [-6.95, 8.54, 16.26], [-5.21, 7.21, 17.02], [-6.95, 10.73, 17.02], [-6.95, 12.92, 17.77], [-6.95, 10.26, 19.28], [-5.21, 8.93, 20.04], [-6.95, 12.45, 20.04], [-6.95, 7.6, 20.8], [-6.95, 11.98, 22.31], [-5.21, 10.65, 23.06], [-6.95, 7.13, 23.06], [-6.95, 9.31, 23.82], [-6.95, 13.69, 25.35], [-5.2, 12.36, 26.1], [-6.94, 8.86, 26.08], [-6.92, 11.03, 26.91], [-6.86, 8.34, 28.31], [-5.25, 6.88, 29.03], [-6.5, 10.41, 29.29], [-6.6, 12.69, 29.68], [-3.48, 10.49, 7.25], [-1.74, 9.18, 8.04], [-6.95, 5.55, 8.05], [-3.48, 7.8, 8.7], [-6.95, 5.12, 10.26], [-5.21, 3.78, 10.97], [-3.48, 7.31, 10.98], [-3.47, 9.49, 11.73], [-6.95, 6.83, 13.24], [-5.21, 5.5, 13.99], [-3.48, 9.01, 13.99], [-3.48, 11.2, 14.75], [-3.48, 8.54, 16.26], [-1.74, 7.21, 17.02], [-3.48, 10.73, 17.02], [-6.95, 5.88, 17.77], [-3.48, 10.26, 19.28], [-1.74, 8.93, 20.04], [-6.95, 5.41, 20.04], [-3.48, 7.6, 20.8], [-6.95, 4.94, 22.31], [-5.21, 3.61, 23.06], [-3.48, 7.13, 23.06], [-3.48, 9.31, 23.82], [-6.95, 6.66, 25.35], [-5.21, 5.35, 26.18], [-3.49, 8.84, 26.09], [-3.48, 11.02, 26.91], [-3.55, 8.26, 28.32], [-1.62, 8.18, 29.66], [-3.72, 10.35, 29.29], [-7.1, 5.61, 29.78], [-0.0, 3.45, 7.25], [-8.69, 9.18, 8.04], [0.0, 5.55, 8.05], [0.0, 0.76, 8.7], [0.0, 5.12, 10.26], [1.74, 3.78, 10.97], [0.0, 0.27, 10.98], [0.0, 2.45, 11.73], [0.0, 6.83, 13.24], [1.74, 5.5, 13.99], [0.0, 1.98, 13.99], [0.0, 4.16, 14.75], [0.0, 1.5, 16.26], [-8.69, 7.21, 17.02], [0.0, 3.69, 17.02], [0.0, 5.88, 17.77], [-0.0, 3.22, 19.28], [-8.69, 8.93, 20.04], [-0.0, 5.41, 20.04], [-0.0, 0.56, 20.8], [0.0, 4.94, 22.31], [1.74, 3.61, 23.06], [0.0, 0.09, 23.06], [0.0, 2.28, 23.82], [0.04, 6.62, 25.32], [1.75, 5.34, 26.21], [-0.03, 1.82, 26.09], [-0.03, 4.0, 26.91], [-0.15, 1.36, 28.34], [-8.73, 8.79, 29.66], [-0.46, 3.47, 29.31], [-0.33, 5.79, 29.65], [-3.48, 3.45, 7.25], [-1.74, 2.14, 8.04], [-3.47, 5.55, 8.05], [0.0, 7.8, 8.7], [-3.47, 5.12, 10.26], [-1.74, 3.78, 10.97], [0.0, 7.31, 10.98], [-3.47, 2.45, 11.73], [-3.48, 6.83, 13.24], [-1.74, 5.5, 13.99], [-0.0, 9.01, 13.99], [-3.48, 4.16, 14.75], [0.0, 8.54, 16.26], [1.74, 7.21, 17.02], [-3.48, 3.69, 17.02], [-3.48, 5.88, 17.77], [-3.48, 3.22, 19.28], [-1.74, 1.89, 20.04], [-3.48, 5.41, 20.04], [0.0, 7.6, 20.8], [-3.48, 4.94, 22.31], [-1.74, 3.61, 23.06], [0.0, 7.13, 23.06], [0.0, 9.31, 23.82], [-3.49, 6.65, 25.33], [-1.73, 5.32, 26.05], [0.07, 8.84, 26.02], [-3.45, 3.98, 26.82], [0.19, 8.26, 28.19], [1.77, 6.88, 29.11], [-3.25, 3.26, 29.13], [-3.65, 5.4, 29.92], [-3.67, 5.28, 43.15], [-2.58, 6.64, 41.0], [-4.39, 6.84, 39.75], [-3.6, 5.27, 38.49], [-2.47, 6.64, 36.33], [-3.62, 5.3, 34.2], [-4.4, 6.88, 32.86], [-2.57, 6.66, 31.71], [-0.48, 9.39, 43.15], [-2.87, 3.71, 41.0], [-4.68, 3.91, 39.75], [-0.42, 9.38, 38.49], [-2.76, 3.71, 36.33], [-0.42, 9.41, 34.17], [-4.68, 3.94, 32.89], [-2.85, 3.71, 31.74], [-0.77, 6.45, 43.15], [0.31, 7.81, 41.0], [-1.5, 8.01, 39.75], [-0.7, 6.45, 38.49], [0.42, 7.82, 36.33], [-0.72, 6.47, 34.2], [-1.49, 8.05, 32.95], [0.31, 7.83, 31.62], [-1.06, 3.52, 43.15], [0.02, 4.88, 41.0], [-1.79, 5.08, 39.75], [-0.99, 3.51, 38.49], [0.14, 4.88, 36.33], [-1.01, 3.5, 34.19], [-1.79, 5.09, 32.96], [0.01, 4.86, 31.79], [2.12, 7.63, 43.15], [-0.27, 1.95, 41.0], [-2.08, 2.15, 39.75], [2.19, 7.62, 38.49], [-0.15, 1.95, 36.33], [2.18, 7.64, 34.19], [-2.09, 2.13, 32.92], [-0.26, 1.96, 31.65], [1.84, 4.69, 43.15], [2.92, 6.05, 41.0], [1.11, 6.25, 39.75], [1.9, 4.69, 38.49], [-7.4, 13.1, 36.33], [1.88, 4.67, 34.2], [1.05, 6.28, 32.97], [2.86, 6.06, 31.78], [-8.88, 8.8, 43.15], [-7.8, 10.16, 41.0], [0.82, 3.32, 39.75], [-8.82, 8.79, 38.49], [-7.69, 10.16, 36.33], [-8.81, 8.76, 34.18], [0.81, 3.26, 32.96], [-7.81, 10.14, 31.71], [-5.7, 12.91, 43.15], [-8.09, 7.23, 41.0], [-9.9, 7.43, 39.75], [-5.63, 12.9, 38.49], [-7.98, 7.23, 36.33], [-5.63, 12.88, 34.18], [-9.89, 7.4, 32.92], [-8.11, 7.15, 31.64], [-5.99, 9.97, 43.15], [-4.9, 11.33, 41.0], [-6.71, 11.53, 39.75], [-5.92, 9.97, 38.49], [-4.79, 11.34, 36.33], [-5.92, 9.95, 34.14], [-6.73, 11.53, 32.94], [-4.95, 11.32, 31.64], [-6.28, 7.04, 43.15], [-5.19, 8.4, 41.0], [-7.0, 8.6, 39.75], [-6.21, 7.03, 38.49], [-5.08, 8.4, 36.33], [-6.19, 7.04, 34.13], [-7.0, 8.56, 32.84], [-5.19, 8.49, 31.5], [-3.09, 11.15, 43.15], [-5.48, 5.47, 41.0], [-7.29, 5.67, 39.75], [-3.02, 11.14, 38.49], [-5.37, 5.47, 36.33], [-3.02, 11.15, 34.16], [-7.32, 5.64, 32.94], [-5.5, 5.51, 31.65], [-3.38, 8.21, 43.15], [-2.29, 9.57, 41.0], [-4.1, 9.77, 39.75], [-3.31, 8.21, 38.49], [-2.18, 9.58, 36.33], [-3.34, 8.22, 34.17], [-4.13, 9.77, 32.89], [-2.32, 9.58, 31.69]], "relaxed_positions_A": [[-6.95, 10.49, 7.25], [-5.22, 9.18, 8.04], [-6.95, 12.59, 8.05], [-6.95, 7.8, 8.7], [-6.95, 12.16, 10.26], [-5.21, 10.82, 10.97], [-6.95, 7.31, 10.98], [-6.95, 9.49, 11.73], [-6.95, 13.87, 13.24], [-5.21, 12.53, 13.99], [-6.95, 9.01, 13.99], [-6.95, 11.2, 14.75], [-6.95, 8.54, 16.26], [-5.21, 7.21, 17.02], [-6.95, 10.73, 17.02], [-6.95, 12.92, 17.77], [-6.95, 10.26, 19.28], [-5.21, 8.93, 20.04], [-6.95, 12.45, 20.04], [-6.95, 7.6, 20.8], [-6.95, 11.98, 22.31], [-5.21, 10.65, 23.06], [-6.95, 7.13, 23.06], [-6.95, 9.31, 23.82], [-6.98, 13.67, 25.33], [-5.22, 12.32, 26.05], [-6.91, 8.83, 26.08], [-6.93, 11.0, 26.87], [-6.88, 8.3, 28.29], [-5.28, 6.81, 29.01], [-6.5, 10.36, 29.38], [-6.78, 12.6, 29.66], [-3.48, 10.49, 7.25], [-1.74, 9.18, 8.04], [-6.95, 5.55, 8.05], [-3.48, 7.8, 8.7], [-6.95, 5.12, 10.26], [-5.21, 3.78, 10.97], [-3.48, 7.31, 10.98], [-3.47, 9.49, 11.73], [-6.95, 6.83, 13.24], [-5.21, 5.5, 13.99], [-3.48, 9.01, 13.99], [-3.48, 11.2, 14.75], [-3.48, 8.54, 16.26], [-1.74, 7.21, 17.02], [-3.48, 10.73, 17.02], [-6.95, 5.88, 17.77], [-3.48, 10.26, 19.28], [-1.74, 8.93, 20.04], [-6.95, 5.41, 20.04], [-3.48, 7.6, 20.8], [-6.95, 4.94, 22.31], [-5.21, 3.61, 23.06], [-3.48, 7.13, 23.06], [-3.48, 9.31, 23.82], [-6.95, 6.62, 25.33], [-5.23, 5.28, 26.11], [-3.55, 8.82, 26.09], [-3.51, 11.0, 26.91], [-3.6, 8.23, 28.31], [-1.71, 8.22, 29.73], [-3.77, 10.31, 29.36], [-7.13, 5.58, 29.84], [-0.0, 3.45, 7.25], [-8.69, 9.18, 8.04], [0.0, 5.55, 8.05], [0.0, 0.76, 8.7], [0.0, 5.12, 10.26], [1.74, 3.78, 10.97], [0.0, 0.27, 10.98], [0.0, 2.45, 11.73], [0.0, 6.83, 13.24], [1.74, 5.5, 13.99], [0.0, 1.98, 13.99], [0.0, 4.16, 14.75], [0.0, 1.5, 16.26], [-8.69, 7.21, 17.02], [0.0, 3.69, 17.02], [0.0, 5.88, 17.77], [0.0, 3.22, 19.28], [-8.69, 8.93, 20.04], [0.0, 5.41, 20.04], [0.0, 0.56, 20.8], [0.0, 4.94, 22.31], [1.74, 3.61, 23.06], [0.0, 0.09, 23.06], [0.0, 2.28, 23.82], [0.02, 6.62, 25.31], [1.73, 5.26, 26.08], [-0.1, 1.8, 26.11], [-0.05, 3.98, 26.88], [-0.17, 1.31, 28.37], [-8.69, 8.72, 29.76], [-0.43, 3.42, 29.38], [-0.37, 5.7, 29.61], [-3.48, 3.45, 7.25], [-1.74, 2.14, 8.04], [-3.47, 5.55, 8.05], [0.0, 7.8, 8.7], [-3.47, 5.12, 10.26], [-1.74, 3.78, 10.97], [0.0, 7.31, 10.98], [-3.47, 2.45, 11.73], [-3.48, 6.83, 13.24], [-1.74, 5.5, 13.99], [0.0, 9.01, 13.99], [-3.48, 4.16, 14.75], [0.0, 8.54, 16.26], [1.74, 7.21, 17.02], [-3.48, 3.69, 17.02], [-3.48, 5.88, 17.77], [-3.48, 3.22, 19.28], [-1.74, 1.89, 20.04], [-3.48, 5.41, 20.04], [0.0, 7.6, 20.8], [-3.48, 4.94, 22.31], [-1.74, 3.61, 23.06], [0.0, 7.13, 23.06], [0.0, 9.31, 23.82], [-3.5, 6.63, 25.32], [-1.74, 5.3, 26.04], [0.09, 8.83, 26.05], [-3.45, 3.98, 26.86], [0.11, 8.27, 28.24], [1.68, 6.88, 29.2], [-3.25, 3.25, 29.24], [-3.66, 5.41, 29.98], [-3.65, 5.33, 43.22], [-2.56, 6.69, 41.07], [-4.37, 6.88, 39.82], [-3.58, 5.32, 38.55], [-2.45, 6.69, 36.4], [-3.56, 5.33, 34.23], [-4.37, 6.92, 32.93], [-2.53, 6.7, 31.77], [-0.46, 9.43, 43.22], [-2.85, 3.75, 41.07], [-4.66, 3.95, 39.82], [-0.39, 9.43, 38.55], [-2.74, 3.76, 36.4], [-0.38, 9.44, 34.22], [-4.64, 3.98, 32.95], [-2.83, 3.75, 31.8], [-0.75, 6.5, 43.22], [0.34, 7.86, 41.07], [-1.47, 8.06, 39.82], [-0.68, 6.49, 38.55], [0.45, 7.86, 36.4], [-0.67, 6.51, 34.23], [-1.45, 8.09, 32.99], [0.33, 7.89, 31.66], [-1.04, 3.57, 43.22], [0.05, 4.93, 41.07], [-1.76, 5.12, 39.82], [-0.97, 3.56, 38.55], [0.16, 4.93, 36.4], [-0.97, 3.55, 34.23], [-1.73, 5.13, 32.99], [0.06, 4.92, 31.8], [2.15, 7.67, 43.22], [-0.24, 1.99, 41.07], [-2.05, 2.19, 39.82], [2.21, 7.67, 38.55], [-0.13, 2.0, 36.4], [2.23, 7.69, 34.23], [-2.05, 2.17, 32.95], [-0.2, 2.01, 31.72], [1.86, 4.74, 43.22], [2.94, 6.1, 41.07], [1.13, 6.3, 39.82], [1.92, 4.73, 38.55], [-7.37, 13.14, 36.4], [1.93, 4.74, 34.23], [1.1, 6.33, 33.0], [2.93, 6.12, 31.83], [-8.86, 8.85, 43.22], [-7.78, 10.21, 41.07], [0.84, 3.36, 39.82], [-8.79, 8.84, 38.55], [-7.66, 10.21, 36.4], [-8.77, 8.83, 34.21], [0.84, 3.34, 33.0], [-7.78, 10.21, 31.75], [-5.67, 12.95, 43.22], [-8.07, 7.27, 41.07], [-9.88, 7.47, 39.82], [-5.61, 12.95, 38.55], [-7.95, 7.28, 36.4], [-5.6, 12.94, 34.25], [-9.85, 7.46, 32.97], [-8.05, 7.21, 31.76], [-5.96, 10.02, 43.22], [-4.88, 11.38, 41.07], [-6.69, 11.58, 39.82], [-5.9, 10.01, 38.55], [-4.77, 11.38, 36.4], [-5.88, 9.99, 34.21], [-6.67, 11.59, 32.98], [-4.88, 11.35, 31.72], [-6.25, 7.09, 43.22], [-5.17, 8.45, 41.07], [-6.98, 8.64, 39.82], [-6.19, 7.08, 38.55], [-5.06, 8.45, 36.4], [-6.16, 7.1, 34.21], [-6.95, 8.63, 32.89], [-5.15, 8.52, 31.61], [-3.07, 11.19, 43.22], [-5.46, 5.51, 41.07], [-7.27, 5.71, 39.82], [-3.0, 11.19, 38.55], [-5.35, 5.52, 36.4], [-2.98, 11.19, 34.22], [-7.29, 5.69, 33.02], [-5.48, 5.56, 31.77], [-3.36, 8.26, 43.22], [-2.27, 9.62, 41.07], [-4.08, 9.82, 39.82], [-3.29, 8.25, 38.55], [-2.16, 9.62, 36.4], [-3.29, 8.26, 34.21], [-4.1, 9.82, 32.97], [-2.29, 9.63, 31.76]], "largest_force_eV_per_A": 0.069}, "notes_on_the_results": {"known_limit": "The crystals have begun to react or mix, which the values include, where atoms have lost at least half of their shortest bonds to their own crystal and are bonded to the other: 1 Pt of PtS (from S to Ta). Against measurements of liquid metals on crystals with a gap, this method's works of separation did worse than predicting no change. They are those of ideal, clean faces, and can be many times the measured ones, above all on diamond, SiC and nitrides.", "warnings": ["The joined cell has rearranged, moving an atom of Pt in PtS by 1.8 Å, and another search could end elsewhere."]}, "run_times": ["structure search with the learned potential PET-MAD and D3 (224 atoms): 594 s on 16 vCPUs (AMD EPYC).", "r²SCAN+rVV10 potentials and edges of a bulk crystal in our DFT code (4 atoms): 8 s on 16 vCPUs (Intel Xeon).", "HSE06 band edges of a bulk crystal in our DFT code (4 atoms): 8 s on 16 vCPUs (Intel Xeon).", "r²SCAN+rVV10 relaxation of a slab in our DFT code, 3 runs (96 to 224 atoms): 144 to 1,484 s each on 16 vCPUs (AMD EPYC, Intel Xeon).", "r²SCAN+rVV10 single point of a slab in our DFT code (224 atoms): 414 s on 60 vCPUs (AMD EPYC).", "r²SCAN+rVV10 single point of a slab in our DFT code, 2 runs (96 to 128 atoms): 129 to 277 s each on 16 vCPUs (AMD EPYC, Intel Xeon)."]}